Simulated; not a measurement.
{"series": "Adsorption of compounds of Ta on fluorinated wurtzite ZnO(10-10), with 11.9 F per nm²", "what_changes": "the ligands", "about": "These values are gathered from the members' own records, and the series may have further members that aren't given here. A pair of members is compared in the methods that have both. The methods disagree on it if two put it in opposite orders, each by more than any stated margin, and it's otherwise too close to tell if one is within that margin. Signs are counted likewise. A percentage is null where the mean size is within the margin. Agreement between methods doesn't show that they're right.", "quantities": [{"quantity": "adsorption energy, in eV", "methods_and_checks": ["Plane-wave PAW DFT, with one adsorbate in a periodic slab's cell. A learned potential proposed the poses, r²SCAN+rVV10 relaxed the best, and the other functionals took its lowest structure, which they relaxed again on metals and left as it was elsewhere, so another form may be lower in them. Each value is for the lowest structure found in which the adsorbate stays whole, counted from the clean slab and the free adsorbate, and is negative for binding. A member that reacted in every start, or in effect in its lowest structure, is missing. Reactions weren't searched for and no barrier was calculated, so a member with no remark on a lower product may be only metastable too. Members can also differ in their cell, as each one's coverage shows, and unlike surfaces in their slab's thickness and in how fully they're ended."], "members": [{"member": "TaCl5", "note": "0.7 per nm²; Ta bonded to the surface's F at 1.94 Å, with 1 Zn–F bond of the slab opened; counted from a metastable form of the clean slab; the search also met a lower product of a reaction, at -2.68 eV in r²SCAN+rVV10; its class is unchecked against measurements", "r²SCAN+rVV10": -1.67, "rev-vdW-DF2": -1.22, "RPBE-D3": -1.03, "HSE06-D3": -1.6, "ωB97M-V": -1.64}, {"member": "Ta(NMe2)5", "note": "0.5 per nm²; Ta bonded to the surface's F at 2.29 Å, with 1 Zn–O bond of the slab opened; counted from a metastable form of the clean slab; its class is unchecked against measurements; its own record has a doubt", "r²SCAN+rVV10": -2.24, "rev-vdW-DF2": -1.91, "RPBE-D3": -1.95, "HSE06-D3": -2.05}, {"member": "Ta(NtBu)(NEt2)3", "note": "0.5 per nm²; Ta bonded to the surface's F at 2.19 Å, with 1 Zn–O bond of the slab opened; counted from a metastable form of the clean slab; its class is unchecked against measurements", "r²SCAN+rVV10": -2.56, "rev-vdW-DF2": -2.01, "RPBE-D3": -2.07, "HSE06-D3": -2.22, "ωB97M-V": -2.57}], "agreement": {"margin": 0.05, "all methods": {"on_each_member's_sign": {"agree": 3, "disagree": 0}, "on_each_pair's_order": {"agree": 3, "disagree": 0}}, "rev-vdW-DF2 against r²SCAN+rVV10": {"on_each_member's_sign": {"agree": 3, "disagree": 0}, "on_each_pair's_order": {"agree": 3, "disagree": 0}, "mean_difference": 0.443, "mean_absolute_difference_as_percent_of_the_mean_size": 20.6, "mean_absolute_difference_in_changes_between_members_as_percent_of_their_mean_size": 24.7}, "RPBE-D3 against r²SCAN+rVV10": {"on_each_member's_sign": {"agree": 3, "disagree": 0}, "on_each_pair's_order": {"agree": 3, "disagree": 0}, "mean_difference": 0.473, "mean_absolute_difference_as_percent_of_the_mean_size": 21.9, "mean_absolute_difference_in_changes_between_members_as_percent_of_their_mean_size": 39.3}, "HSE06-D3 against r²SCAN+rVV10": {"on_each_member's_sign": {"agree": 3, "disagree": 0}, "on_each_pair's_order": {"agree": 3, "disagree": 0}, "mean_difference": 0.2, "mean_absolute_difference_as_percent_of_the_mean_size": 9.3, "mean_absolute_difference_in_changes_between_members_as_percent_of_their_mean_size": 30.3}, "ωB97M-V against r²SCAN+rVV10": {"on_each_member's_sign": {"agree": 2, "disagree": 0}, "on_each_pair's_order": {"agree": 1, "disagree": 0}, "mean_difference": 0.01, "mean_absolute_difference_as_percent_of_the_mean_size": 0.9, "mean_absolute_difference_in_changes_between_members_as_percent_of_their_mean_size": 4.5}}}]}